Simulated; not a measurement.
{"formula": "Sr3Te2O9", "space_group": "P6_3/mmc", "property": "orbital make-up of the electronic states", "method": {"name": "r²SCAN, with Löwdin's projections of the states", "program": "our DFT code", "known_error": "In our tests on 61 crystals, our DFT code and VASP agreed within 0.05 eV on a centre and 1 point on a share nine times in ten, but another choice of orbitals often changes a share by 10 to 60% of itself, and typically moves a centre by 0.1 eV, or by 0.3 for an early metal's d and 0.7 for a metal's p."}, "notes": ["Our DFT code projects the states on free atoms' orbitals, made orthogonal by Löwdin's method, and our own script averages over energy, so counts and shares are approximate.", "A shell's centre is the mean energy of the middle 80% of its filled states, over all its element's atoms, and its marks are the means around their 10% and 90% points. Its count includes its share of the bonds, so a formally empty shell has one too.", "What a shell has below the lowest energy that is counted, as in the 2s bands of N, O and F, is left out, so its count can be short.", "Energies are from the valence-band top, and states are counted down to −12 eV, or −17 for Te 5s. A shell may have gaps between its marks, so its centre is a mean and needn't be a level. Weight in a distant band can pull a mark far out, and the centre too.", "The shares of the highest filled and the lowest empty state are means over any states that are degenerate with them. Those within 0.3 eV can differ, since a flatter band nearby can outweigh that state.", "The rest of the states lies in shells that aren't named, such as most elements' outer s, or in no orbital, as between the atoms. At the lowest empty state it is so large that the named shells are a poor description. Most metals' empty p shells aren't projected on, so their neighbours' counts and shares take in part of that weight.", "The empty d shell of Sr is projected on for the shares, and not for the counts.", "The d shell of Sr is wide enough to take in part of the neighbours' states, so its weight in the filled states can be too high.", "These states are calculated without spin–orbit coupling, which would split Te 5p.", "The remaining notes are on the crystal's structure and ground state.", "The gap in r²SCAN is typically 20 to 30% too narrow, by our tests."], "values": {"filled_shells": {"Te 5s": {"electrons_per_atom": 0.7, "centre_eV": -9.04, "lower_mark_eV": -9.6, "upper_mark_eV": -8.1}, "Te 5p": {"electrons_per_atom": 1.3, "centre_eV": -4.97, "lower_mark_eV": -5.6, "upper_mark_eV": -3.8}, "O 2p": {"electrons_per_atom": 5.1, "centre_eV": -2.08, "lower_mark_eV": -5.3, "upper_mark_eV": -0.5}}, "shares_within_0.3_eV_of_the_valence_band_top_percent": {"O 2p": 98, "Sr 4d": 1, "the rest": 1}, "shares_within_0.3_eV_of_the_conduction_band_bottom_percent": {"O 2p": 33, "Te 5s": 24, "Sr 4d": 3, "the rest": 39}, "shares_of_the_highest_filled_state_percent": {"O 2p": 99, "the rest": 1}, "shares_of_the_lowest_empty_state_percent": {"O 2p": 30, "Te 5s": 23, "Sr 4d": 3, "the rest": 44}}, "structure": {"cell": {"a": 5.661, "c": 13.97}, "sites": [["Sr", "2c", "1/3", "2/3", 0.25], ["Sr", "4f", "1/3", "2/3", 0.5551], ["Te", "4e", 0, 0, 0.1477], ["O", "6h", 0.8519, 0.7038, 0.25], ["O", "12k", 0.1698, 0.3396, 0.089]], "relaxed_in": "r²SCAN", "starting_structure": "a guess, made by putting other elements into another crystal's structure, and relaxing or resizing it with learned potentials"}, "ground_state": {"method": "r²SCAN", "program": "our DFT code", "energy_above_hull_meV_per_atom": 62, "magnetic_order": "none"}, "run_times": {"this_property": ["Our DFT code, r²SCAN single point with density of states, 2 runs (28 atoms, 75 k-points, 576-point k-mesh for the density of states): 20 to 33 s each on 16 vCPUs (AMD EPYC).", "Of these, the runs added for the analysis of the shells (methods run: r²SCAN) used 5.3 vCPU-minutes.", "Of these, the runs added for the analysis of the band edges (methods run: r²SCAN) used 8.8 vCPU-minutes.", "A calculation may also rest on runs that weren't added for it."]}}